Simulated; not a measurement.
{"formula": "YZr4Co5", "space_group": "P4/mmm", "property": "Bader charges", "method": {"name": "r²SCAN, with Bader's analysis of the density", "program": "our DFT code", "known_error": "In our tests on over 100 crystals, our DFT code's and VASP's mean charges of an element differed by 0.01 e in the median, and by about 0.3 e at most, in perchlorates, where our DFT code's match a calculation with all the electrons."}, "notes": ["Sites are numbered by element in the order of the structure's list, and are given only where an element's atoms differ by 0.05 e or more.", "A Bader charge is not an oxidation state: in a salt it's usually smaller, and in an alloy it also counts how the atoms share the space.", "Our own script averages the atoms' charges, and gives any maximum of the density on a bond between two like atoms of a non-metal or metalloid to those atoms.", "Electrons between the atoms, as in an electride, count as an atom's unless the density has a maximum there.", "The remaining notes are on the crystal's structure and ground state.", "r²SCAN can give a metal moments that are too large, or that the real one lacks, and can choose the wrong order."], "structure": {"cell": {"a": 3.238, "c": 16.284}, "sites": [["Y", "1a", 0, 0, 0], ["Zr", "2g", 0, 0, 0.2048], ["Zr", "2g", 0, 0, 0.402], ["Co", "1d", 0.5, 0.5, 0.5], ["Co", "2h", 0.5, 0.5, 0.1165], ["Co", "2h", 0.5, 0.5, 0.3053]], "relaxed_in": "r²SCAN", "starting_structure": "a guess, made by putting other elements into a known structure and scaling its cell"}, "values": {"mean_charges_e": {"Y": 1.44, "Zr": 1.37, "Co": -1.38}, "charges_of_unlike_sites_e": {"Co1": -1.35, "Co2": -1.46, "Co3": -1.32}, "mean_basin_volumes_Å3": {"Y": 15.6, "Zr": 14.4, "Co": 19.5}}, "ground_state": {"method": "r²SCAN", "program": "our DFT code", "energy_above_hull_meV_per_atom": 0, "magnetic_order": "ferromagnetic"}, "run_times": {"this_property": ["Our DFT code, r²SCAN single point with Bader charges (10 atoms, 484 k-points, spin-polarised): 71 s on 4 vCPUs (AMD EPYC)."]}}